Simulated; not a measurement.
{"formula": "Mo2O3(PO4)2", "space_group": "Pnma", "property": "band gap", "method": {"name": "HSE06, without phonons or spin–orbit coupling, but for the values that name the coupling", "program": "dft", "known_error": "In our tests on 25 oxides of early transition metals to which it gave 2 to 4 eV, HSE06 missed the measured gap, mostly an edge of absorption, by 0.4 eV on average, and was usually too wide."}, "notes": ["HSE06's band edges were sought on its k-mesh, at points where the ground state's bands lie at or near their edges, and where its own levels pointed to a narrower gap. So a place that symmetry doesn't fix is usually taken from those bands, and is only rough.", "Coordinates of k are in the reciprocal axes of the conventional cell.", "The remaining notes are on the crystal's structure and ground state.", "A crystal with this formula and space group has been made, but this one began from another, predicted structure, and needn't have the same arrangement of atoms."], "values": {"band_gap_eV": 3.08, "gap_type": "indirect", "valence_top_at": "zone-boundary point k = (0.5, 0, 0)", "conduction_bottom_at": "near k = (0, 0.33, 0)", "least_direct_gap_eV": 3.18, "least_direct_gap_at": "near k = (0, 0.25, 0)", "band_gap_with_spin_orbit_eV": 3.08}, "structure": {"cell": {"a": 15.944, "b": 6.25, "c": 8.05}, "sites": [["Mo", "4c", 0.0624, 0.25, 0.2334], ["Mo", "4c", 0.1983, 0.25, 0.5897], ["P", "4c", 0.244, 0.25, -0.0044], ["P", "4c", 0.4148, 0.25, 0.588], ["O", "4c", 0.1067, 0.25, 0.6888], ["O", "4c", 0.1524, 0.25, 0.0335], ["O", "4c", 0.159, 0.25, 0.3691], ["O", "4c", 0.2611, 0.25, 0.8087], ["O", "4c", 0.3283, 0.25, 0.5131], ["O", "4c", 0.4812, 0.25, 0.4517], ["O", "4c", 0.4932, 0.25, 0.1113], ["O", "8d", 0.069, 0.5559, 0.2035], ["O", "8d", 0.2101, 0.556, 0.5742]], "relaxed_in": "r²SCAN", "starting_structure": "a guess, made by putting other elements into another crystal's structure, and relaxing or resizing it with learned potentials"}, "ground_state": {"method": "r²SCAN", "program": "dft", "energy_above_hull_meV_per_atom": 0, "band_gap_eV": 2.09, "magnetic_order": "none"}, "notes_on_the_results": {"notes": ["Spin–orbit coupling doesn't change the gap in r²SCAN on this structure, and so is taken not to change HSE06's."]}, "run_times": {"this_property": ["HSE06 single point with band energies (60 atoms, 8 k-points, bands at 6 k-points): 64 s on 32 vCPUs (Intel Xeon).", "r²SCAN+SOC single point with band energies (60 atoms, 12 k-points, with a search for the band edges over many further k-points): 91 s on 16 vCPUs (Intel Xeon).", "Together these used 58 vCPU-minutes.", "Of these, the runs added for a study of the band edges with spin–orbit coupling (methods run: r²SCAN+SOC) used 24 vCPU-minutes.", "A calculation may also rest on runs that weren't added for it."]}}